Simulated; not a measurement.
{"material": "Pbam Bi₂Al₄O₉(100) on F-43m InSb(110)", "family": "junctions of semiconductors and insulators", "design": {"substrate": "InSb", "film": "Bi2Al4O9", "fit": 1}, "method": "One abrupt interface between two stoichiometric slabs in vacuum, at 0 K, with the film strained to the substrate. Indices are on the axes of each space group's standard setting. Each crystal was relaxed beforehand in r²SCAN+rVV10 in VASP. The learned potential PET-MAD ranked its faces and endings, and with D3 chose the arrangement, and but for magnetic metals and some other magnets set the film's thinning and inner displacements and each slab's far face, which DFT holds as they are. r²SCAN+rVV10 in our DFT code (PAW, 480 eV, dipole correction) relaxed up to 6 Å on each side of the interface, and the same atoms of each slab alone, for up to three pairs of endings. The values are those of the pair with the highest work of separation less the cost of its two cuts, which is the potential's less what the bare slabs gain in DFT. Band edges are those of the unstrained bulk crystals in HSE06, plus any spin–orbit shift from r²SCAN in VASP, lined up by the atoms' potentials in each slab's middle, and followed to the interface along any field there.", "check_against_measurements": {"summary": "The valence offsets were compared with published measurements on 103 pairs, whatever face was measured, and the conduction offsets on 40, many of them derived from measured gaps. They were 0.91 and 0.93 eV off (root mean square). Half of the valence offsets were within 0.38 eV, but 19 missed by over 1 eV, and the worst by 3.9 eV. Sorted afterwards, those with a face that is said to be made neutral by a partly filled plane, or with a warning of a field, did no better than predicting no change, and those with a gap of over 6 eV were about 1.2 eV off. The work and the dipole are unchecked. About a fifth of the library was added after this comparison: most of its magnets, ordered alloys and semimetals, every crystal of over 24 atoms, and those with Pr, Nd or a noble gas.", "properties": {"valence offset": {"bar": "missed, with a mean error in a change of 0.92 eV, against a bar of 0.35 and 1.76 for predicting no change", "least_change_taken_as_resolved": "0.95 eV"}, "conduction offset": {"bar": "missed, with a mean error in a change of 0.70 eV, against a bar of 0.35 and 1.42 for predicting no change", "least_change_taken_as_resolved": "0.95 eV"}}}, "known_limit": "Our DFT code often warns that a k-mesh, which is shifted off Γ, lacks the crystal's symmetry. For 107 bulk crystals with that warning, the HSE06 gaps were within 0.1 eV of VASP's. Its effect on the slabs is untested.", "warnings": ["Only those faces of Bi₂Al₄O₉ that have small cells were tried, so it may have one of lower energy.", "Nothing tests how far the two crystals would react in time, or whether this interface could be grown. Other faces, endings or oxygen contents can give very different values."], "caution": "Some of these results are doubtful; see the notes after them.", "substrate": {"formula": "InSb", "space_group": "F-43m", "lattice_lengths_A": [6.528, 6.528, 6.528], "face": "(110)", "cells_in_the_ending": 1, "outer_planes_before_relaxing": "InSb, InSb at 2.3 Å", "on_the_relaxed_bare_face": "each element's outermost atom lies at a depth of 0.0 Å for Sb and 0.8 Å for In", "hse06_gap_eV": 0.09, "r2scan_rvv10_gap_without_spin_orbit_coupling_eV": 0.09, "spin_orbit_coupling_included": true, "bare_ionisation_energy_eV": 4.59, "bare_electron_affinity_eV": 4.5}, "film": {"formula": "Bi2Al4O9", "space_group": "Pbam", "lattice_lengths_A": [7.695, 8.102, 5.677], "face": "(100)", "cells_in_the_ending": 1, "outer_planes_before_relaxing": "Bi, AlO₄ at 1.5 Å, Al₂O at 2.6 Å", "on_the_relaxed_bare_face": "each element's outermost atom lies at a depth of 0.0 Å for Bi, 1.2 Å for O and 2.1 Å for Al", "note": "The lattice lengths are the unstrained crystal's, and the bare levels the strained film's.", "hse06_gap_eV": 3.86, "r2scan_rvv10_gap_without_spin_orbit_coupling_eV": 3.17, "spin_orbit_coupling_included": true, "bare_ionisation_energy_eV": 5.74, "bare_electron_affinity_eV": 1.88}, "fit": "2 cells of Bi₂Al₄O₉(100) on 3 of InSb(110), with [010] along [1-1-2], in 90.4 Å² and 210 atoms; the film is strained by −0.4% and −1.3% in the plane and +0.9% along its normal", "values": {"valence_offset_eV": -1.29, "conduction_offset_eV": 2.48, "work_of_separation_J_per_m2": 0.16, "shortest_distance_across_A": 3.46, "interface_dipole_eV": -0.14, "alignment": "straddling (type I), with the lower conduction edge in InSb and the higher valence edge in InSb"}, "standard_errors": {}, "definitions": {"valence_offset_eV": "The film's valence edge less the substrate's.", "conduction_offset_eV": "The film's conduction edge less the substrate's.", "work_of_separation_J_per_m2": "The energy to part the interface into two relaxed slabs, with the film still strained.", "shortest_distance_across_A": "The shortest distance between an atom of the substrate and one of the film.", "interface_dipole_eV": "How far joining raises the film's levels against the substrate's, from where a common vacuum level puts them."}, "search": ["the learned potential PET-MAD, with D3's dispersion, relaxed 32 placings, and has a work of separation of 0.16 J/m² for this one", "InSb ends, before relaxing and in one cell of its face, in InSb, InSb at 2.3 Å", "Bi₂Al₄O₉ ends, before relaxing and in one cell of its face, in Bi, AlO₄ at 1.5 Å, Al₂O at 2.6 Å"], "other_endings": [], "bonding": "shortest distance across 3.46 Å (Bi–In, the film's atom first); contacts within 1.17 times their covalent radii and 0.7 Å of both atoms' shortest: none", "structure": {"cell_A": [[4.616, 6.528, 0.0], [-9.231, 6.528, 0.0], [0.0, 0.0, 57.6]], "symbols": "In Sb In Sb In Sb In Sb In Sb In Sb In Sb In Sb In Sb In Sb In Sb In Sb In Sb In Sb In Sb In Sb In Sb In Sb In Sb In Sb In Sb In Sb In Sb In Sb In Sb In Sb In Sb In Sb In Sb In Sb Bi Al O O O O Al Al O O O O O Al Bi Bi Al O O O O Al Al O O O O O Al Bi Bi Al O O O O Al Al O O O O O Al Bi Bi Al O O O O Al Al O O O O O Al Bi Bi Al O O O O Al Al O O O O O Al Bi Bi Al O O O O Al Al O O O O O Al Bi Bi Al O O O O Al Al O O O O O Al Bi Bi Al O O O O Al Al O O O O O Al Bi Bi Al O O O O Al Al O O O O O Al Bi Bi Al O O O O Al Al O O O O O Al Bi", "substrate_atoms": 60, "positions_from_the_learned_potential_A": [[-2.31, 10.26, 7.52], [-4.62, 11.63, 6.7], [-4.61, 6.47, 9.2], [-2.3, 8.11, 9.3], [-2.31, 9.79, 11.57], [-4.62, 11.42, 11.57], [-4.62, 6.53, 13.88], [-2.31, 8.16, 13.88], [-2.31, 9.79, 16.19], [-4.62, 11.42, 16.19], [-4.62, 6.53, 18.49], [-2.31, 8.16, 18.49], [-2.31, 9.79, 20.8], [-4.62, 11.42, 20.8], [-4.62, 6.53, 23.11], [-2.31, 8.16, 23.11], [-2.34, 9.75, 25.47], [-4.66, 11.36, 25.38], [-4.67, 6.95, 27.18], [-2.32, 8.31, 27.91], [2.3, 3.73, 7.52], [0.0, 5.1, 6.7], [-4.61, 13.0, 9.2], [-6.92, 8.11, 9.3], [2.31, 3.26, 11.57], [-0.0, 4.9, 11.57], [0.0, 0.0, 13.88], [-6.92, 8.16, 13.88], [-6.92, 9.79, 16.19], [-0.0, 4.9, 16.19], [0.0, 0.0, 18.49], [-6.92, 8.16, 18.49], [2.31, 3.26, 20.8], [-0.0, 4.9, 20.8], [0.0, 0.0, 23.11], [-6.92, 8.16, 23.11], [-6.94, 9.67, 25.52], [0.01, 4.83, 25.36], [-0.1, 0.43, 27.18], [-7.01, 8.28, 28.0], [-2.31, 3.73, 7.52], [-4.62, 5.1, 6.7], [0.01, 6.47, 9.2], [2.31, 8.11, 9.3], [-2.31, 3.26, 11.57], [-4.62, 4.9, 11.57], [0.0, 6.53, 13.88], [-2.31, 1.63, 13.88], [-2.31, 3.26, 16.19], [-4.62, 4.9, 16.19], [0.0, 6.53, 18.49], [2.31, 8.16, 18.49], [-2.31, 3.26, 20.8], [-4.62, 4.9, 20.8], [0.0, 6.53, 23.11], [-2.31, 1.63, 23.11], [-2.32, 3.22, 25.48], [-4.63, 4.84, 25.38], [0.04, 7.06, 27.03], [-2.32, 1.91, 28.0], [-1.28, 4.33, 50.9], [-4.28, 4.98, 48.79], [-0.32, 5.68, 49.67], [-2.61, 7.35, 49.47], [-2.82, 4.53, 49.57], [-5.21, 6.2, 49.58], [-3.98, 7.83, 48.51], [-1.69, 6.22, 48.51], [-5.18, 3.71, 48.14], [-3.16, 8.97, 47.34], [-0.89, 7.37, 47.34], [-3.53, 6.04, 47.47], [-0.97, 4.77, 47.45], [-1.4, 9.06, 47.21], [-2.24, 2.97, 47.11], [0.06, 6.23, 45.82], [-3.74, 5.74, 45.69], [1.3, 7.98, 45.62], [-1.1, 9.48, 45.53], [-5.5, 5.73, 45.51], [-3.17, 4.08, 45.51], [0.42, 9.28, 44.52], [-1.79, 10.85, 44.52], [-2.99, 6.8, 44.52], [-0.48, 7.89, 43.53], [-2.8, 9.54, 43.53], [-4.9, 4.12, 43.46], [-2.67, 2.37, 43.42], [-2.24, 7.86, 43.36], [-1.43, 4.11, 43.22], [0.88, 7.38, 41.94], [-4.55, 4.59, 41.81], [-0.37, 5.63, 41.74], [-2.59, 7.38, 41.7], [-2.78, 4.63, 41.63], [-5.11, 6.28, 41.63], [-4.1, 7.59, 40.64], [-1.89, 6.02, 40.64], [-0.69, 10.07, 40.64], [-3.2, 8.98, 39.65], [-0.88, 7.33, 39.65], [-3.4, 6.22, 39.58], [-1.0, 4.71, 39.54], [-1.44, 9.01, 39.48], [-2.25, 2.97, 39.34], [0.05, 6.23, 38.06], [-3.74, 5.75, 37.92], [1.3, 7.98, 37.86], [-1.09, 9.49, 37.82], [-5.51, 5.72, 37.74], [-3.19, 4.07, 37.75], [0.42, 9.28, 36.76], [-1.79, 10.85, 36.76], [-2.99, 6.8, 36.76], [-0.47, 7.88, 35.81], [-2.83, 9.51, 35.77], [-4.89, 4.13, 35.75], [-2.66, 2.36, 35.67], [-2.22, 7.85, 35.58], [-1.45, 4.14, 35.47], [0.89, 7.38, 34.17], [-4.65, 4.58, 34.08], [-0.44, 5.6, 33.85], [-2.36, 7.52, 33.81], [-2.88, 4.59, 33.95], [-5.09, 6.29, 33.89], [-4.32, 7.48, 32.66], [-2.1, 5.76, 32.83], [-0.98, 10.0, 33.17], [-3.28, 9.02, 31.85], [-0.66, 7.64, 31.52], [-3.38, 6.29, 31.79], [-1.12, 4.71, 31.64], [-1.7, 8.63, 32.47], [-0.17, 6.05, 30.39], [-5.9, 7.59, 50.9], [0.33, 1.72, 48.79], [-4.94, 8.94, 49.67], [2.01, 4.08, 49.47], [-7.43, 7.79, 49.57], [-0.59, 2.94, 49.58], [0.64, 4.57, 48.51], [-6.31, 9.48, 48.51], [-0.57, 0.44, 48.14], [1.45, 5.71, 47.34], [-5.51, 10.63, 47.34], [1.08, 2.78, 47.47], [-5.58, 8.04, 47.45], [3.22, 5.79, 47.21], [-6.86, 6.24, 47.11], [-4.55, 9.49, 45.82], [0.87, 2.48, 45.69], [-3.31, 11.25, 45.62], [3.52, 6.22, 45.53], [-0.89, 2.47, 45.51], [-7.78, 7.34, 45.51], [-4.19, 12.54, 44.52], [2.82, 7.59, 44.52], [1.62, 3.54, 44.52], [-5.09, 11.16, 43.53], [1.82, 6.28, 43.53], [-0.28, 0.85, 43.46], [-7.29, 5.63, 43.42], [2.37, 4.59, 43.36], [-6.04, 7.38, 43.22], [-3.73, 10.64, 41.94], [0.06, 1.33, 41.81], [-4.98, 8.89, 41.74], [2.03, 4.12, 41.7], [-7.4, 7.89, 41.63], [-0.49, 3.01, 41.63], [0.51, 4.33, 40.64], [-6.5, 9.28, 40.64], [3.93, 6.81, 40.64], [1.41, 5.71, 39.65], [-5.5, 10.59, 39.65], [1.22, 2.96, 39.58], [-5.62, 7.98, 39.54], [3.18, 5.75, 39.48], [-6.87, 6.23, 39.34], [-4.56, 9.49, 38.06], [0.87, 2.49, 37.92], [-3.31, 11.24, 37.86], [3.52, 6.23, 37.82], [-0.9, 2.45, 37.74], [-7.81, 7.33, 37.75], [-4.19, 12.54, 36.76], [2.82, 7.59, 36.76], [1.62, 3.54, 36.76], [-5.1, 11.14, 35.79], [1.79, 6.26, 35.77], [-0.27, 0.87, 35.76], [-7.28, 5.61, 35.66], [2.38, 4.6, 35.58], [-6.07, 7.38, 35.42], [-3.74, 10.61, 34.16], [-0.05, 1.33, 34.09], [-5.09, 8.85, 33.82], [2.2, 4.29, 33.8], [-7.52, 7.81, 33.9], [-0.45, 3.04, 33.96], [0.32, 4.2, 32.74], [-6.72, 8.99, 32.78], [3.49, 6.83, 33.22], [1.33, 5.74, 31.78], [-5.19, 11.04, 31.64], [1.21, 3.03, 31.8], [-5.7, 8.07, 31.54], [2.88, 5.42, 32.49], [-4.69, 9.5, 30.4]], "relaxed_positions_A": [[-2.31, 10.26, 7.52], [-4.62, 11.63, 6.7], [-4.61, 6.47, 9.2], [-2.3, 8.11, 9.3], [-2.31, 9.79, 11.57], [-4.62, 11.42, 11.57], [-4.62, 6.53, 13.88], [-2.31, 8.16, 13.88], [-2.31, 9.79, 16.19], [-4.62, 11.42, 16.19], [-4.62, 6.53, 18.49], [-2.31, 8.16, 18.49], [-2.31, 9.79, 20.8], [-4.62, 11.42, 20.8], [-4.62, 6.53, 23.11], [-2.31, 8.16, 23.11], [-2.34, 9.73, 25.48], [-4.66, 11.37, 25.39], [-4.65, 6.94, 27.23], [-2.3, 8.33, 27.94], [2.3, 3.73, 7.52], [0.0, 5.1, 6.7], [-4.61, 13.0, 9.2], [-6.92, 8.11, 9.3], [2.31, 3.26, 11.57], [0.0, 4.9, 11.57], [0.0, 0.0, 13.88], [-6.92, 8.16, 13.88], [-6.92, 9.79, 16.19], [0.0, 4.9, 16.19], [0.0, 0.0, 18.49], [-6.92, 8.16, 18.49], [2.31, 3.26, 20.8], [0.0, 4.9, 20.8], [0.0, 0.0, 23.11], [-6.92, 8.16, 23.11], [-6.93, 9.67, 25.52], [0.01, 4.81, 25.36], [-0.09, 0.44, 27.22], [-7.0, 8.31, 28.02], [-2.31, 3.73, 7.52], [-4.62, 5.1, 6.7], [0.01, 6.47, 9.2], [2.31, 8.11, 9.3], [-2.31, 3.26, 11.57], [-4.62, 4.9, 11.57], [0.0, 6.53, 13.88], [-2.31, 1.63, 13.88], [-2.31, 3.26, 16.19], [-4.62, 4.9, 16.19], [0.0, 6.53, 18.49], [2.31, 8.16, 18.49], [-2.31, 3.26, 20.8], [-4.62, 4.9, 20.8], [0.0, 6.53, 23.11], [-2.31, 1.63, 23.11], [-2.32, 3.19, 25.5], [-4.64, 4.84, 25.38], [0.04, 7.02, 27.07], [-2.34, 1.9, 28.05], [-1.28, 4.33, 50.89], [-4.28, 4.99, 48.78], [-0.33, 5.68, 49.66], [-2.61, 7.35, 49.46], [-2.82, 4.53, 49.56], [-5.21, 6.21, 49.57], [-3.98, 7.84, 48.5], [-1.7, 6.22, 48.5], [-5.18, 3.71, 48.13], [-3.16, 8.98, 47.33], [-0.89, 7.37, 47.33], [-3.53, 6.05, 47.46], [-0.97, 4.78, 47.44], [-1.4, 9.06, 47.2], [-2.24, 2.98, 47.1], [0.06, 6.23, 45.81], [-3.74, 5.75, 45.68], [1.3, 7.99, 45.61], [-1.1, 9.49, 45.52], [-5.51, 5.74, 45.5], [-3.17, 4.08, 45.5], [0.42, 9.28, 44.51], [-1.8, 10.86, 44.51], [-3.0, 6.81, 44.51], [-0.48, 7.9, 43.52], [-2.8, 9.54, 43.52], [-4.9, 4.12, 43.45], [-2.68, 2.37, 43.41], [-2.25, 7.86, 43.34], [-1.43, 4.12, 43.21], [0.88, 7.38, 41.93], [-4.55, 4.6, 41.8], [-0.37, 5.63, 41.73], [-2.59, 7.39, 41.69], [-2.78, 4.63, 41.62], [-5.11, 6.28, 41.62], [-4.1, 7.59, 40.63], [-1.89, 6.02, 40.63], [-0.69, 10.07, 40.63], [-3.21, 8.98, 39.64], [-0.89, 7.34, 39.64], [-3.4, 6.23, 39.57], [-1.01, 4.72, 39.53], [-1.44, 9.02, 39.47], [-2.26, 2.97, 39.33], [0.05, 6.24, 38.05], [-3.75, 5.75, 37.91], [1.3, 7.98, 37.85], [-1.09, 9.49, 37.81], [-5.51, 5.72, 37.73], [-3.19, 4.07, 37.74], [0.42, 9.28, 36.75], [-1.8, 10.86, 36.75], [-3.0, 6.81, 36.75], [-0.47, 7.88, 35.79], [-2.83, 9.51, 35.75], [-4.9, 4.13, 35.74], [-2.66, 2.36, 35.64], [-2.22, 7.86, 35.58], [-1.44, 4.13, 35.46], [0.88, 7.39, 34.16], [-4.64, 4.59, 34.07], [-0.44, 5.61, 33.84], [-2.37, 7.53, 33.79], [-2.88, 4.59, 33.94], [-5.07, 6.3, 33.88], [-4.3, 7.48, 32.67], [-2.09, 5.75, 32.82], [-0.96, 10.0, 33.15], [-3.27, 9.02, 31.83], [-0.65, 7.65, 31.51], [-3.36, 6.3, 31.78], [-1.11, 4.72, 31.62], [-1.7, 8.64, 32.45], [-0.16, 6.05, 30.38], [-5.9, 7.6, 50.89], [0.33, 1.72, 48.78], [-4.94, 8.94, 49.66], [2.01, 4.09, 49.46], [-7.43, 7.79, 49.56], [-0.59, 2.94, 49.57], [0.64, 4.57, 48.5], [-6.31, 9.49, 48.5], [-0.57, 0.45, 48.13], [1.45, 5.72, 47.33], [-5.51, 10.64, 47.33], [1.08, 2.78, 47.46], [-5.58, 8.04, 47.44], [3.21, 5.8, 47.2], [-6.86, 6.24, 47.1], [-4.55, 9.5, 45.81], [0.87, 2.49, 45.68], [-3.31, 11.25, 45.61], [3.52, 6.22, 45.52], [-0.89, 2.47, 45.5], [-7.78, 7.35, 45.5], [-4.19, 12.55, 44.51], [2.82, 7.59, 44.51], [1.62, 3.54, 44.51], [-5.09, 11.16, 43.52], [1.82, 6.28, 43.52], [-0.28, 0.86, 43.45], [-7.29, 5.63, 43.41], [2.37, 4.6, 43.34], [-6.04, 7.38, 43.21], [-3.74, 10.64, 41.93], [0.06, 1.34, 41.8], [-4.98, 8.9, 41.73], [2.03, 4.12, 41.69], [-7.4, 7.9, 41.62], [-0.49, 3.02, 41.62], [0.51, 4.33, 40.63], [-6.5, 9.28, 40.63], [3.93, 6.81, 40.63], [1.41, 5.72, 39.64], [-5.5, 10.6, 39.64], [1.21, 2.97, 39.57], [-5.62, 7.98, 39.53], [3.18, 5.75, 39.47], [-6.87, 6.23, 39.33], [-4.56, 9.5, 38.05], [0.87, 2.49, 37.91], [-3.31, 11.25, 37.85], [3.52, 6.23, 37.81], [-0.9, 2.46, 37.73], [-7.81, 7.34, 37.74], [-4.19, 12.55, 36.75], [2.82, 7.59, 36.75], [1.62, 3.54, 36.75], [-5.1, 11.15, 35.77], [1.79, 6.27, 35.75], [-0.27, 0.87, 35.75], [-7.29, 5.61, 35.64], [2.38, 4.6, 35.58], [-6.07, 7.38, 35.42], [-3.74, 10.62, 34.15], [-0.04, 1.33, 34.08], [-5.09, 8.86, 33.81], [2.19, 4.3, 33.78], [-7.51, 7.82, 33.89], [-0.44, 3.05, 33.95], [0.34, 4.21, 32.74], [-6.71, 8.98, 32.77], [3.52, 6.83, 33.19], [1.33, 5.74, 31.76], [-5.2, 11.04, 31.59], [1.23, 3.04, 31.78], [-5.69, 8.06, 31.53], [2.88, 5.42, 32.48], [-4.69, 9.49, 30.38]], "largest_force_eV_per_A": 0.048}, "notes_on_the_results": {"warnings": ["r²SCAN inverts InSb's bands, at least with spin–orbit coupling, so its shifts are those of its p and s levels at Γ, which were told apart once beforehand. Its edges are less sure for that."]}, "run_times": ["structure search with the learned potential PET-MAD and D3 (210 atoms): 908 s on 16 vCPUs (AMD EPYC).", "r²SCAN+rVV10 potentials and edges of a bulk crystal in our DFT code, 2 runs (2 to 30 atoms): 5 to 7 s each on 16 vCPUs (AMD EPYC).", "HSE06 band edges of a bulk crystal in our DFT code (2 atoms): 6 s on 16 vCPUs (AMD EPYC).", "HSE06 band edges of a bulk crystal in our DFT code (30 atoms): 16 s on 60 vCPUs (AMD EPYC).", "r²SCAN+rVV10 relaxation of a slab in our DFT code, 3 runs (60 to 210 atoms): 30 to 709 s each on 16 vCPUs (AMD EPYC, Intel Xeon).", "r²SCAN+rVV10 single point of a slab in our DFT code, 3 runs (60 to 210 atoms): 54 to 383 s each on 16 vCPUs (Intel Xeon)."]}